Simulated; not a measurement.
{"formula": "Ta8O13(SO4)8", "space_group": "R-3", "property": "effective masses", "method": {"name": "r²SCAN without spin–orbit coupling or phonons, as the bare bands' conductivity masses, averaged over each edge's carriers at 300 K", "program": "The DFT code and BoltzTraP2 26.3.1"}, "notes": ["A carrier's mass is the harmonic mean over directions.", "The distance to the next band is the least at one k-point, among the states within 0.1 eV of the edge.", "The masses are averaged over magnetic domains.", "A density-of-states mass is that of one band with both spins which would hold as many carriers.", "Spin–orbit coupling on its heavy atoms can change the masses markedly.", "The moments are held in their order, which a real crystal may have lost at 300 K. Another order, even of nearly the same energy, can halve or double a heavy mass.", "Values are capped at 50 mₑ. A heavier mass is only rough, and the interpolation's noise can make it far too light.", "Coordinates of k are in the reciprocal axes of the conventional cell.", "The remaining notes are on the crystal's structure and ground state.", "Where the moments lie on non-metals, the gap in r²SCAN can be far narrower than a hybrid functional's.", "With spin–orbit coupling a gap in r²SCAN is usually too narrow, so it needn't be nearer the real one than the gap without.", "r²SCAN can choose the wrong magnetic order, or give one to a crystal that really has none."], "caution": "Some of these results are doubtful; see the notes after them.", "values": {"electron_mass_mₑ": 8.0, "electron_masses_by_direction_mₑ": {"in the ab plane": 11, "along c": 5.0}, "electron_density_of_states_mass_mₑ": 14, "effective_density_of_conduction_states_at_300_K_per_cm3": 1.4e+21, "conduction_bottom_at": "near k = (0.17, −0.1, 0.35)", "distance_to_the_next_conduction_band_of_its_spin_eV": 0.0, "distance_to_the_conduction_bottom_of_the_other_spin_eV": 0.0, "hole_mass_mₑ": "over 50", "hole_masses_by_direction_mₑ": {"in the ab plane": "over 50", "along c": "over 50"}, "hole_density_of_states_mass_mₑ": 11, "effective_density_of_valence_states_at_300_K_per_cm3": 9.6e+20, "valence_top_at": "near k = (0.17, −0.1, 0.35)", "distance_to_the_next_valence_band_of_its_spin_eV": 2.62, "distance_to_the_valence_top_of_the_other_spin_eV": 1.35}, "structure": {"cell": {"a": 10.373, "c": 26.486}, "sites": [["Ta", "6c", 0, 0, 0.3759], ["Ta", "18f", 0.0062, 0.4536, 0.8747], ["S", "6c", 0, 0, 0.1458], ["S", "18f", 0.0653, 0.4988, 0.3829], ["O", "3a", 0, 0, 0], ["O", "6c", 0, 0, 0.0926], ["O", "18f", -0.0035, 0.1322, 0.1674], ["O", "18f", 0.028, 0.8368, 0.2514], ["O", "18f", 0.0253, 0.5965, 0.4134], ["O", "18f", 0.0315, 0.759, 0.9657], ["O", "18f", 0.0505, 0.2933, 0.5008], ["O", "18f", 0.0697, 0.8908, 0.4137], ["O", "18f", 0.0733, 0.8975, 0.6731]], "relaxed_in": "r²SCAN", "starting_structure": "a guess, made by putting other elements into another crystal's structure, and relaxing or resizing it with learned potentials"}, "ground_state": {"method": "r²SCAN", "program": "dft", "energy_above_hull_meV_per_atom": 0, "magnetic_order": "ferromagnetic", "kind_of_order_is_decided_in_this_method": false}, "notes_on_the_results": {"notes": ["Holes, whose edge lies at a point near k = (0.17, −0.1, 0.35): 870 mₑ in the ab plane and 460 along c, with a harmonic mean of 670. Their density-of-states mass, that of one band with both spins which would hold as many carriers as all their valleys do, is 11.3 mₑ. At the edge's own wavevector, the next band of its spin lies 2.62 eV lower. Among the states within 0.1 eV of the edge, that vertical distance is no smaller. The other spin's edge lies about 1.35 eV lower.", "The gap of these bands, 0.85 eV, is well under HSE06's, 2.14, so their edges may be other states than the real ones, or have other shapes.", "The remaining notes are on the crystal's structure and ground state.", "The magnetic order is undecided, since the lowest states are too close to rank with confidence.", "A distortion to a lower symmetry strains the crystal by up to 0.4% and shifts atoms by up to 0.09 Å, which is averaged out in the structure that is given.", "The ground state's band edges weren't searched for again with spin–orbit coupling, so its gap with that may be too wide."], "on_the_method": {"known_error": "We have no test on magnets or on bands as narrow as its electrons' and holes', whose masses depend strongly on the functional, and whose real carriers often hop as small polarons."}}, "run_times": {"this_property": ["r²SCAN single point with band energies, 10 runs (61 atoms, 48 k-points, spin-polarised): from 2.4 min (bands at 1 k-point) to 6.2 min (bands at 138 k-points) on 16 vCPUs (AMD EPYC), summing to 46 min.", "BoltzTraP2, band interpolation and Boltzmann transport (61 atoms, 13 bands, 536 irreducible k-points): 5 s on 4 vCPUs (AMD EPYC).", "Together these used 12 vCPU-hours."]}}